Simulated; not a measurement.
{"solid": "IrB", "about": "A crystal that was tested as a rival to conductors in their atomic layer deposition. It may be unstable, or no solid at these temperatures. It was relaxed from 3 structures of databases, of which the lowest goes on, with no shaking. At least one start is another compound's, with an element replaced. No other forms were searched, so this needn't be the lowest or the usual one.", "method": "Plane-wave PAW DFT, with no Hubbard U or spin–orbit coupling. rev-vdW-DF2 made the structures, and the other functionals are single points on those. Each energy had a search for lower electronic states, and is extrapolated to no smearing. optB88-vdW is close kin to rev-vdW-DF2, so their agreement shows little, and RPBE has no dispersion, which leaves layered and molecular crystals strained or unbound. Every functional's thermal terms come from rev-vdW-DF2's harmonic phonons (by phonopy), at a fixed volume, with no electronic, magnetic or configurational entropy. Melting, sublimation and other changes of phase are ignored.", "lab_check": "This sort of solid hasn't been checked against measurements here.", "formation_in_eV_an_atom": {"from": "solid Ir and α-boron", "static_energy": {"rev-vdW-DF2": -0.195, "r²SCAN+rVV10": -0.235, "optB88-vdW": -0.199, "RPBE": -0.231}, "agreement_on_that": "The methods agree on the sign, and range over 0.04 eV an atom, or 19% of their mean.", "enthalpy_at_298_K": {"rev-vdW-DF2": -0.207, "r²SCAN+rVV10": -0.247, "optB88-vdW": -0.211, "RPBE": -0.243}, "free_energy_at_200_°C": {"rev-vdW-DF2": -0.215, "r²SCAN+rVV10": -0.256, "optB88-vdW": -0.219, "RPBE": -0.252}, "free_energy_at_300_°C": {"rev-vdW-DF2": -0.218, "r²SCAN+rVV10": -0.258, "optB88-vdW": -0.222, "RPBE": -0.254}, "free_energy_at_400_°C": {"rev-vdW-DF2": -0.221, "r²SCAN+rVV10": -0.261, "optB88-vdW": -0.224, "RPBE": -0.257}}, "in_rev-vdW-DF2": {"space_group": "Cmcm (63)", "begun_in": "Pnma", "volume_in_Å³_an_atom": 11.43, "shortest_distances_in_Å": {"B–B": 2.29, "B–Ir": 2.106, "Ir–Ir": 2.811}, "structure": {"cell": {"a_Å": 5.798, "b_Å": 3.915, "c_Å": 4.028, "alpha": 90.0, "beta": 90.0, "gamma": 90.0}, "fractional_positions": "Ir 0.2392 0.2500 0.5000; Ir 0.7608 0.7500 0.5000; Ir 0.2608 0.7500 0.0000; Ir 0.7392 0.2500 0.0000; B 0.1025 0.2500 0.0000; B 0.8975 0.7500 0.0000; B 0.3975 0.7500 0.5000; B 0.6025 0.2500 0.5000"}, "other_forms": [{"space_group": "P6_3/mmc (194)", "higher_by_eV_an_atom": 0.02}, {"space_group": "P-6m2 (187)", "higher_by_eV_an_atom": 0.012}], "phonons": {"atoms_in_the_supercell": 48, "highest_in_cm⁻¹_with_no_LO–TO_splitting": 692, "zero_point_energy_in_eV_an_atom": 0.064, "entropy_at_298_K_in_J/K_a_mole_of_formula_units": 45.1}}, "run_times": ["rev-vdW-DF2 relaxation of a crystal, 3 runs (2 to 8 atoms): 4 to 12 s each on 16 vCPUs (AMD EPYC).", "rev-vdW-DF2 single point, with a search for lower electronic states, 3 runs (2 to 8 atoms): 6 to 18 s each on 16 vCPUs (AMD EPYC).", "r²SCAN+rVV10 single point, with a search for lower electronic states (8 atoms): 25 s on 16 vCPUs (AMD EPYC).", "optB88-vdW single point, with a search for lower electronic states (8 atoms): 22 s on 16 vCPUs (AMD EPYC).", "RPBE single point, with a search for lower electronic states (8 atoms): 13 s on 16 vCPUs (AMD EPYC).", "rev-vdW-DF2 forces for phonopy's finite displacements, in the DFT code (48 atoms): 113 s on 16 vCPUs (AMD EPYC)."]}